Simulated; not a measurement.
{"formula": "Sr2PdF6", "space_group": "Cmce", "property": "lattice thermal conductivity", "of": {"temperature_K": 300}, "method": {"name": "the phonons' Boltzmann equation with three-phonon, four-phonon and isotope scattering, and wave-like tunnelling between branches, on forces from r²SCAN", "program": "The DFT code, phono3py 4.13 and FourPhonon 1.3, with our own scripts for the force constants", "known_error": "In our test of r²SCAN near 300 K on 44 crystals that are bonded in three dimensions, it lay typically 13% above single crystals' measured values and 50% above polycrystals', and one in ten was off by a factor of 2."}, "notes": ["The crystal is taken as perfectly ordered, and any mixing of its elements on one kind of site, as in a solid solution, would usually lower the conductivity, and greatly if their masses differ widely.", "The conductivity is a mean over directions, for the perfect lattice as it is at 0 K, whether or not that survives to this temperature.", "The force constants were fitted to the forces in 78 randomly displaced supercells, with Born charges found by perturbation theory with r²SCAN.", "The strongest bonds set the cubic forces' share, which says little of a loosely held atom.", "The carriers' medians are weighted by the heat that each mode carries, and that of the free path needn't be the product of the other two. These medians follow whichever modes still carry the heat, so more scattering can raise them.", "Branches are counted from the lowest at each wavevector.", "The phonons' mesh has 486 wavevectors, and a listed mode's share of the heat is that of all its equivalent wavevectors together. The modes nearest Γ also stand for the longer waves that the mesh misses, so their shares, and those of the lowest frequencies, depend on the mesh.", "Tunnelling between branches is in the conductivity, and is left out of the shares of the heat and of the medians.", "An element's sites are numbered in the order in which the structure lists them.", "Wavevectors q are in the reciprocal axes of the conventional cell.", "The remaining notes are on the crystal's structure and ground state.", "In our tests on compounds of Rh, Ir, Pd, Pt or Au with oxygen or a halogen, the gap in r²SCAN was typically 30 to 50% narrower than HSE06's, which may itself be too wide."], "structure": {"cell": {"a": 16.567, "b": 5.811, "c": 5.806}, "sites": [["Sr", "8d", 0.3362, 0, 0], ["Pd", "4a", 0, 0, 0], ["F", "8e", 0.25, 0.2417, 0.25], ["F", "16g", 0.0861, 0.1673, 0.8322]], "relaxed_in": "r²SCAN", "starting_structure": "a guess, made by putting other elements into another crystal's structure, and relaxing or resizing it with learned potentials"}, "values": {"conductivity_W_per_m_K": 3.4, "conductivity_by_axis_W_per_m_K": {"a": 3.3, "b": 3.5, "c": 3.3}, "isotopically_pure_conductivity_W_per_m_K": 3.4, "conductivity_in_100_nm_grains_W_per_m_K": 2.4, "conductivity_by_axis_within_one_100_nm_grain_W_per_m_K": {"a": 2.2, "b": 2.5, "c": 2.4}, "frequency_below_which_heat_is_carried_in_100_nm_grains_cm-1": {"50%": 54, "90%": 176}, "percent_of_heat_by_the_lowest_three_branches_in_100_nm_grains": 65, "lattice_thermal_diffusivity_mm2_per_s": 1.4, "isochoric_heat_capacity_MJ_per_m3_K": 2.35, "heat_carriers": {"median_free_path_nm": 37, "median_speed_km_per_s": 2.3, "median_lifetime_ps": 13, "percent_of_heat_capacity_that_carries_half_the_heat": 0.72}, "frequency_below_which_heat_is_carried_cm-1": {"50%": 44, "90%": 143}, "percent_of_heat_by_frequency_cm-1": {"0 to 25": 22, "25 to 50": 37, "50 to 75": 19, "75 to 100": 5, "100 to 125": 4, "125 to 150": 4, "150 to 175": 2, "175 to 200": 1, "200 to 225": 1, "over 225": 5}, "percent_of_heat_by_branch": {"1": 30, "2": 25, "3": 21, "4": 2, "5": 2, "6": 1, "7 to 54": 19}, "modes_that_carry_the_most_heat": [{"branch": 1, "at": "q = (1/3, 0, 1/9)", "equivalent_wavevectors": 4, "frequency_cm-1": 23, "speed_km_per_s": 2.4, "lifetime_ps": 81, "percent_of_heat": 3.0}, {"branch": 3, "at": "q = (1/3, 0, 0)", "equivalent_wavevectors": 2, "frequency_cm-1": 35, "speed_km_per_s": 5.1, "lifetime_ps": 29, "percent_of_heat": 3.0}, {"branch": 1, "at": "q = (1/3, 1/9, 0)", "equivalent_wavevectors": 4, "frequency_cm-1": 22, "speed_km_per_s": 2.4, "lifetime_ps": 72, "percent_of_heat": 2.7}, {"branch": 3, "at": "q = (0, 1/9, 0)", "equivalent_wavevectors": 2, "frequency_cm-1": 29, "speed_km_per_s": 4.4, "lifetime_ps": 36, "percent_of_heat": 2.6}, {"branch": 2, "at": "q = (1/3, 1/9, 1/9)", "equivalent_wavevectors": 8, "frequency_cm-1": 28, "speed_km_per_s": 2.4, "lifetime_ps": 37, "percent_of_heat": 2.5}, {"branch": 1, "at": "q = (1/3, 1/9, 1/9)", "equivalent_wavevectors": 8, "frequency_cm-1": 25, "speed_km_per_s": 2.3, "lifetime_ps": 39, "percent_of_heat": 2.2}, {"branch": 3, "at": "q = (0, 0, 1/9)", "equivalent_wavevectors": 2, "frequency_cm-1": 29, "speed_km_per_s": 4.4, "lifetime_ps": 32, "percent_of_heat": 2.2}, {"branch": 1, "at": "q = (0, 1/9, 1/9)", "equivalent_wavevectors": 4, "frequency_cm-1": 19, "speed_km_per_s": 2.1, "lifetime_ps": 80, "percent_of_heat": 2.2}], "heat_capacity_weighted_anharmonic_linewidth_percent_of_frequency": 3.7, "cubic_forces_at_classical_thermal_displacements_percent_of_harmonic": 21, "four_phonon_percent_of_heat_carrying_phonons_scattering": 14, "tunnelling_percent_of_conductivity": 10}, "ground_state": {"method": "r²SCAN", "program": "dft", "energy_above_hull_meV_per_atom": 1, "magnetic_order": "none"}, "notes_on_the_results": {"notes": ["The conductivity would be 20% higher without four-phonon scattering, and unchanged in the relaxation-time approximation.", "Our own correction for the longest sound waves, which phono3py's mesh samples poorly, gives 13% of the conductivity.", "The grains' walls are taken to scatter every phonon. The conductivity in grains includes 0.35 W/(m K) of tunnelling, which was calculated again with the walls' scattering added to the modes' widths. The values by axis within one grain include tunnelling.", "Tunnelling isn't calculated again for the mean values without four-phonon scattering and with one isotope of each element, but is held at 0.35 W/(m K).", "By the fitted force constants, the lowest optical mode at Γ is 78 cm⁻¹, with 80% of its kinetic energy on F (79% on F2) and 20% on Sr; and the lowest mode of the waves that double the cell, at the zone-boundary point q = (1, 0, 0), is 45 cm⁻¹, moving the atoms mostly along b, with 73% of its kinetic energy on Sr and 27% on F (16% on F1 and 11% on F2). A mode can be low because its atoms are heavy, so these shares needn't show which atom is held most loosely.", "A separate calculation of its harmonic spectrum, by frozen waves, found no imaginary mode at its own wavevectors."]}, "run_times": {"this_property": ["Drawing of randomly displaced supercells: 2 s on 4 vCPUs (AMD EPYC).", "r²SCAN single point, 12 runs: from 15 s (54 atoms, 4 k-points) to 26 s (72 atoms, 3 k-points) on 4 vCPUs (AMD EPYC), summing to 4.0 min.", "r²SCAN single point, 70 runs: from 7 s (54 atoms, 6 k-points) to 23 s (90 atoms, 6 k-points) on 16 vCPUs, summing to 16 min.", "r²SCAN DFPT permittivity and Born charges with their ground state (18 atoms, 75 k-points, further k-points of its own for the field's response): 16 s on 16 vCPUs (AMD EPYC).", "phono3py and FourPhonon, phonon Boltzmann transport with three-phonon scattering and randomly sampled four-phonon processes, after a fit of force constants to given forces (18 atoms, 486 three-phonon q-points): 7.9 min on 16 vCPUs (AMD EPYC).", "Together these used 6.7 vCPU-hours."]}}